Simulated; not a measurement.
{"film": "amorphous In–Ga–Zn oxide (In:Ga:Zn = 3:1:2)", "defect": "one added O", "series": "Added O atoms in amorphous In–Ga–Zn oxide (In:Ga:Zn = 3:1:2), from site to site", "method": "Plane-wave PAW DFT in our DFT code, at the one k-point (¼, ¼, ¼) and at the film's own fixed lattice. r²SCAN found the structures, with the middle of a smooth cutoff at 330 eV in the searches and then at 540 eV. HSE06, DD-PBE0 and HISS are single points at those structures, at 510 eV. DD-PBE0 has 1/ε∞ = 0.26 of exact exchange, by the film's calculated ε∞, and HISS is a double range-separated hybrid. An even number of electrons was relaxed without spin, and then tested for a lower magnetic state in r²SCAN, but in the hybrids only at a peroxide's saddles with a narrow gap. \"HSE06, relaxed\" is no single point, but has each structure converged again in HSE06. At each charge DFT relaxed starting structures about the site. Where a first round of those gave a form of the wanted sort, with an even number of electrons, a learned potential proposed more. The lowest form of that sort was taken, which needn't be the lowest in the cell. Where hops were searched, it then settled, step by step, into any lower minimum that it reaches with its charge kept, either over less than 0.2 eV or, if that minimum is no hop away, by a way no higher than its lowest hop. The film wasn't annealed about it. At −2 the added O is an oxide ion like the rest, and is taken to be the one that is left over when all O are matched to the perfect film's sites by the least movement. At 0 two O are bonded, as a peroxide. The first starts lay within about 3.5 Å of the chosen O, and were followed wherever they relaxed to. The charge −1, which has one hole within 4.2 Å of the added O, was searched from their forms. A single hole counts as trapped if two atoms have at least 0.45 of its spin in r²SCAN, by Hirshfeld's moments. r²SCAN tends to spread a hole, and to distort the film too little about it. It may find none where a hybrid would, and the hybrids' single points may bind one too weakly. That, or a missed form, would make the correlation energy U too low. So a hole was also relaxed in HSE06 directly, with the metals pushed back from one O near the defect, and the spin set there. It began from r²SCAN's lowest minimum, or from the form with no hole, and r²SCAN's starts may include its result. In \"HSE06, relaxed\", levels and comparisons between sites take the lower of the two forms, unless that hole went over 4.2 Å away. Where it's over 0.1 eV the lower, those comparisons leave out the other methods' values that involve this charge, as a film's means always do. They leave out those values in every method where HSE06's hole didn't stay at the defect, and r²SCAN's lies over 0.2 eV above one that spread or went elsewhere. A hop moves the defect by over 1.5 Å, or changes which anions are bonded to each other. It keeps its charge all the way, and in r²SCAN has a barrier back of at least 0.15 eV. Ways on which the charge leaves for a band weren't aimed at, and don't count. An oxide ion often moves by pushing on the next, so any O within 3 Å of it may make that move. But where the spare's own place moves no more than 1.5 Å, it's called a rearrangement, and isn't ranked among the ion's hops. A peroxide's paths were searched without spin, so a lower one on which its two holes part would be missed. A hop's barrier is r²SCAN's highest saddle over the start, with no zero-point energy or correction for images. Where it has several, those within 0.1 eV of that one were tested too, and some lower ones, as where its prefactor is large. So was every saddle at which a peroxide's bond is over 1.6 Å long, or shared with a third O, as the hybrids raise those. Its rate adds the waiting time over any of them that lengthens the wait by a quarter or more in some method. An untested one may still be the slowest. A rate is along that one way, and counts no time in any minimum but the start. A hop's end may fall further. A single hop may be undone, so these aren't the activation energies of diffusion. Climbing-image nudged elastic bands (NEBs) ran towards the likeliest neighbouring minima. A saddle was sought at each hump, and any that converged was relaxed down both sides, until saddles, or NEBs with no hump, joined the two ends, or a few rounds had run. The lowest hops found are given, with each sort of end in turn. Rates are from harmonic transition-state theory with quantum modes and no thermal expansion, times Skodje and Truhlar's tunnelling factor for a parabolic barrier. A prefactor is one saddle's rate divided by exp(−barrier/kT), so it includes the zero-point energy, which the barrier leaves out. Every method's rate has r²SCAN's prefactor, in which any other mode within 15 cm⁻¹ of zero counts as 15. The modes are the whole cell's, at the lower cutoff. Structures and charges are r²SCAN's. A way that was still unjoined after a few rounds of NEBs was dropped, unless those put it under every joined hop, in which case more were run. In, Ga and Zn count as bonded to O, F or N within 2.65, 2.35 and 2.5 Å, and to Cl within 0.35 more. Two anions are bonded within 2.1 Å, or 2.3 with Cl. A metal's count of O leaves out an added O₂. Its bond to O is broken or made if it passes that length by 0.15 Å on both sides.", "film's_making": "The film is modelled by 7 cubic, periodic and stoichiometric cells of 168 atoms, with no surface and no hydrogen of their own. A learned potential cooled each from a melt, at 10 K/ps from 1,900 to 700 K, at no pressure. 1 more of this film's cells was dropped for beginning to crystallise. r²SCAN relaxed the cells to zero pressure, though a cube keeps a shear stress of about 1 GPa, and aged them: it put a vacancy (neutral, and +2) or a proton at each O, or a hydride beside each metal atom, relaxed, undid that and relaxed again, and kept any form that was over 0.04 eV lower with no O–O or metal–metal bond. A wider search can still find lower ones. A sputtered or ALD film isn't made so, and its structure may differ.", "known_errors": "At 14 sites of seven such defects in two compositions, r²SCAN's search was repeated with about twice the starts and paths. Two, of F and Cl in an O's place, found lower starts and hadn't ended. Of the others' 14 lowest barriers, eight stayed within 0.05 eV, and six fell, by 3 to 23%, so a lower hop is often missed. Converged again in cells four times as large, in r²SCAN at the lower cutoff, 13 barriers moved by 0.06 eV (root mean square; 4% of their mean), and one of them by about 20%. Another, which moves 26 atoms, didn't converge there. At the same structures, 94 r²SCAN barriers, none of them O₂'s, differed in VASP by 0.05 eV (root mean square; 4% of their mean), and the oxide ion's by 9%. Against the RPA at the same structures, 131 barriers of F, Cl, N₂ and the oxide ion differed by 8% in r²SCAN, 4% in HSE06, 5% in DD-PBE0 and 14% in HISS (root mean squares, over their mean of 1.3 eV). But 31 of a peroxide were on average 5% under the RPA's in r²SCAN, and 28% over it in HSE06, 33% in DD-PBE0 and 55% in HISS. These defects' prefactors weren't tested, and nor was the harmonic approximation.", "lab_check": "We know of no measured barrier or rate that is surely this defect's, so these values are unchecked.", "cell": {"atoms": "In36 Ga12 Zn24 O96", "side_Å": 12.86, "film's_density_g/cm³": 6.19}, "site": "cell 6, site 90, an O that was chosen at random, apart from its cell's others", "charges": [{"charge": "−2", "start": {"it_is": "an oxide ion", "its_anions": [{"atom": "O", "its_metals_(and_how_many_O_each_has)": "Ga at 1.90 Å (5 O), Zn at 1.96 Å (4 O), Zn at 2.01 Å (5 O), In at 2.13 Å (6 O)", "Bader_charge_e": -1.31}]}, "other_charges'_lowest_forms,_with_electrons_at_the_conduction_edge": {"0": {"away_Å": 3.2, "over_this_start,_with_that_move_but_no_barrier_eV": {"r²SCAN": 1.21, "HSE06": 1.5, "DD-PBE0": 2.19, "HISS": 2.43, "HSE06, relaxed": 1.55}}, "−1": {"away_Å": 0.4, "over_this_start,_with_that_move_but_no_barrier_eV": {"HSE06, relaxed": 1.37}}}, "search": "22 relaxations at neighbouring places, 16 NEBs and 17 saddles, some of which may be the same", "hops": [{"hop": "the spare oxide ion moves on", "the_spare's_place_moves,_whichever_O_takes_it,_by_Å": 3.62, "saddles_on_the_way": 1, "film's_change": {"furthest_move": "O by 2.03 Å", "move_over_0.5_Å": "5 O", "bonds_broken": "3 In–O and 3 Zn–O", "bonds_made": "5 In–O and 1 Zn–O"}, "saddle": {"its_unstable_mode_moves_most": "O", "moving_O's_metals": "Zn at 1.87 Å (4 O), Ga at 1.89 Å (5 O), In at 2.15 Å (6 O)", "atoms_within_3.5_Å_of_the_moving_O_xyz": "O 0.00 0.00 0.00; Zn -1.52 0.23 1.05; Ga 1.26 1.16 -0.79; In 0.27 -2.00 -0.76; O 2.27 -0.44 -1.01; O -0.57 -2.31 1.19; O -0.18 1.86 -1.90; Zn 0.65 -1.31 2.30; O -0.49 0.23 2.86; O 1.38 2.57 0.45; O -1.70 2.24 1.24; In 0.27 2.18 2.21; In -1.01 0.23 -3.00; Zn -1.34 2.85 -0.72; O -3.19 -0.50 0.64; O -0.16 -1.69 -2.84", "imaginary_wavenumber_cm⁻¹": 76}, "end": {"it_is": "an oxide ion", "its_anions": [{"atom": "O", "its_metals_(and_how_many_O_each_has)": "Zn at 1.92 Å (4 O), Ga at 1.96 Å (5 O), In at 2.16 Å (6 O), In at 2.21 Å (6 O)", "Bader_charge_e": -1.3}]}, "end_over_the_start_eV": {"r²SCAN": 0.13, "HSE06": 0.19, "DD-PBE0": 0.2, "HISS": 0.29, "HSE06, relaxed": 0.18}, "barrier_eV": {"r²SCAN": 0.39, "HSE06": 0.42, "DD-PBE0": 0.43, "HISS": 0.46, "HSE06, relaxed": 0.4}, "barrier's_range_across_methods": {"eV": 0.07, "percent_of_their_mean": 17}, "zero-point_change_eV": 0.0, "rates": {"100 °C": {"prefactor_THz": 2.6, "log10_of_the_rate_per_second": {"r²SCAN": 7.2, "HSE06": 6.7, "DD-PBE0": 6.7, "HISS": 6.2, "HSE06, relaxed": 7.0}, "range_in_decades": 0.9}, "250 °C": {"prefactor_THz": 2.6, "log10_of_the_rate_per_second": {"r²SCAN": 8.7, "HSE06": 8.3, "DD-PBE0": 8.3, "HISS": 8.0, "HSE06, relaxed": 8.6}, "range_in_decades": 0.7}, "400 °C": {"prefactor_THz": 2.6, "log10_of_the_rate_per_second": {"r²SCAN": 9.5, "HSE06": 9.3, "DD-PBE0": 9.2, "HISS": 9.0, "HSE06, relaxed": 9.4}, "range_in_decades": 0.5}}}, {"hop": "the spare oxide ion moves on", "the_spare's_place_moves,_whichever_O_takes_it,_by_Å": 3.69, "saddles_on_the_way": 2, "film's_change": {"furthest_move": "O by 1.95 Å", "move_over_0.5_Å": "5 O", "bonds_broken": "4 In–O, 1 Ga–O and 1 Zn–O", "bonds_made": "2 In–O and 2 Ga–O"}, "saddle": {"its_unstable_mode_moves_most": "O", "moving_O's_metals": "Zn at 1.85 Å (4 O), Zn at 1.89 Å (5 O), In at 1.98 Å (5 O)", "atoms_within_3.5_Å_of_the_moving_O_xyz": "O 0.00 0.00 0.00; Zn -1.42 0.03 -1.19; Zn 0.76 -1.61 0.63; In 0.36 1.93 0.25; O -0.43 -2.55 -0.76; O 0.20 -1.03 2.48; O -1.70 2.02 -0.67; Ga -1.49 -0.41 2.50; O -0.56 0.62 -2.88; O 1.89 1.56 1.75; O 1.44 2.21 -1.57; O 2.78 -1.62 0.49; Ga 1.37 0.81 -2.86; O 1.94 -0.95 -2.57; O -3.08 -0.85 -1.29", "imaginary_wavenumber_cm⁻¹": 114}, "end": {"it_is": "an oxide ion", "its_anions": [{"atom": "O", "its_metals_(and_how_many_O_each_has)": "Ga at 1.87 Å (5 O), Zn at 2.05 Å (5 O), In at 2.10 Å (6 O)", "Bader_charge_e": -1.27}]}, "end_over_the_start_eV": {"r²SCAN": 0.62, "HSE06": 0.58, "DD-PBE0": 0.59, "HISS": 0.65, "HSE06, relaxed": 0.54}, "barrier_eV": {"r²SCAN": 1.01, "HSE06": 0.94, "DD-PBE0": 0.95, "HISS": 0.89, "HSE06, relaxed": 0.92}, "barrier's_range_across_methods": {"eV": 0.12, "percent_of_their_mean": 13}, "zero-point_change_eV": 0.05, "rates": {"100 °C": {"prefactor_THz": 0.23, "log10_of_the_rate_per_second": {"r²SCAN": -2.3, "HSE06": -1.4, "DD-PBE0": -1.4, "HISS": -0.7, "HSE06, relaxed": -1.1}, "range_in_decades": 1.6}, "250 °C": {"prefactor_THz": 0.3, "log10_of_the_rate_per_second": {"r²SCAN": 1.7, "HSE06": 2.4, "DD-PBE0": 2.4, "HISS": 2.9, "HSE06, relaxed": 2.6}, "range_in_decades": 1.2}, "400 °C": {"prefactor_THz": 0.33, "log10_of_the_rate_per_second": {"r²SCAN": 3.9, "HSE06": 4.5, "DD-PBE0": 4.4, "HISS": 4.8, "HSE06, relaxed": 4.6}, "range_in_decades": 0.9}}}], "barriers_of_the_other_hops_that_were_found,_in_r²SCAN_at_the_lower_cutoff_eV": [1.85]}, {"charge": "0", "start": {"it_is": "a peroxide ion", "bonds": ["O–O at 1.494 Å"], "its_anions": [{"atom": "O", "its_metals_(and_how_many_O_each_has)": "Zn at 2.02 Å (4 O), Ga at 2.22 Å (5 O), In at 2.50 Å (5 O)", "Bader_charge_e": -0.73}, {"atom": "O", "its_metals_(and_how_many_O_each_has)": "Zn at 2.09 Å (4 O), In at 2.17 Å (6 O)", "Bader_charge_e": -0.71}]}, "other_charges'_lowest_forms,_with_electrons_at_the_conduction_edge": {"−1": {"away_Å": 2.9, "over_this_start,_with_that_move_but_no_barrier_eV": {"HSE06, relaxed": -0.18}}, "−2": {"away_Å": 3.2, "over_this_start,_with_that_move_but_no_barrier_eV": {"r²SCAN": -1.21, "HSE06": -1.5, "DD-PBE0": -2.19, "HISS": -2.43, "HSE06, relaxed": -1.55}}}, "search": "36 relaxations at neighbouring places, 27 NEBs and 26 saddles, some of which may be the same", "hops": [{"hop": "the O–O bond passes to another pair of O", "saddles_on_the_way": 2, "film's_change": {"furthest_move": "O by 2.21 Å", "move_over_0.5_Å": "6 O, 1 In and 1 Ga", "bonds_broken": "4 In–O, 1 Ga–O and 1 Zn–O", "bonds_made": "2 In–O, 2 Ga–O and 2 Zn–O"}, "saddle": {"its_unstable_mode_moves_most": "O", "bonds": ["O–O at 2.008 Å", "O–O at 1.934 Å"], "its_anions": [{"atom": "O", "its_metals_(and_how_many_O_each_has)": "Ga at 1.83 Å (4 O), Zn at 2.09 Å (5 O), In at 2.26 Å (6 O)", "Bader_charge_e": -1.09}, {"atom": "O", "its_metals_(and_how_many_O_each_has)": "In at 2.11 Å (6 O), Zn at 2.48 Å (5 O)", "Bader_charge_e": -0.65}, {"atom": "O", "its_metals_(and_how_many_O_each_has)": "Zn at 2.03 Å (5 O), Zn at 2.05 Å (5 O), In at 2.29 Å (5 O), In at 2.35 Å (6 O)", "Bader_charge_e": -1.03}], "moving_O's_metals": "In at 2.11 Å (6 O), Zn at 2.48 Å (5 O)", "atoms_within_3.5_Å_of_the_moving_O_xyz": "O 0.00 0.00 0.00; O -1.45 0.37 1.22; O 1.70 -0.44 -0.98; In 0.79 0.88 1.74; Zn -1.85 -1.54 0.60; Ga 1.10 0.89 -2.10; O -0.31 -2.79 0.58; O -2.36 0.95 -1.46; In 0.89 -2.53 -1.24; O 1.33 -1.00 2.54; O 0.50 2.57 -1.66; Zn -1.86 2.33 0.92; O -0.42 0.65 -3.18; O 0.15 2.88 1.56; Ga -1.29 2.27 -2.15; O 2.91 0.84 1.56; In -2.04 -0.67 -2.70", "imaginary_wavenumber_cm⁻¹": 339}, "end": {"it_is": "a peroxide ion", "bonds": ["O–O at 1.478 Å"], "its_anions": [{"atom": "O", "its_metals_(and_how_many_O_each_has)": "Ga at 1.85 Å (4 O), In at 2.27 Å (6 O)", "Bader_charge_e": -0.74}, {"atom": "O", "its_metals_(and_how_many_O_each_has)": "Zn at 2.06 Å (4 O), In at 2.20 Å (6 O)", "Bader_charge_e": -0.68}]}, "end_over_the_start_eV": {"r²SCAN": 0.22, "HSE06": 0.09, "DD-PBE0": 0.08, "HISS": -0.04, "HSE06, relaxed": 0.11}, "barrier_eV": {"r²SCAN": 1.12, "HSE06": 1.38, "DD-PBE0": 1.41, "HISS": 1.57, "HSE06, relaxed": 1.41}, "barrier's_range_across_methods": {"eV": 0.46, "percent_of_their_mean": 33}, "zero-point_change_eV": -0.01, "rates": {"100 °C": {"prefactor_THz": 0.84, "log10_of_the_rate_per_second": {"r²SCAN": -3.2, "HSE06": -6.8, "DD-PBE0": -7.1, "HISS": -9.3, "HSE06, relaxed": -7.1}, "range_in_decades": 6.2}, "250 °C": {"prefactor_THz": 0.77, "log10_of_the_rate_per_second": {"r²SCAN": 1.1, "HSE06": -1.4, "DD-PBE0": -1.7, "HISS": -3.3, "HSE06, relaxed": -1.6}, "range_in_decades": 4.4}, "400 °C": {"prefactor_THz": 0.75, "log10_of_the_rate_per_second": {"r²SCAN": 3.5, "HSE06": 1.5, "DD-PBE0": 1.3, "HISS": 0.1, "HSE06, relaxed": 1.4}, "range_in_decades": 3.4}}}], "barriers_of_the_other_hops_that_were_found,_in_r²SCAN_at_the_lower_cutoff_eV": [1.14, 1.78, 1.97, 2.01, 2.1, 2.3], "notes": ["In r²SCAN, HSE06, DD-PBE0, HISS and relaxed HSE06, another charge's lowest form lies under the top of every hop that was found, so it may sooner change its charge in a film that has free electrons. Doing so in place may take more."]}], "note_on_the_runs": "A run of rough relaxations has up to four, with the time of all and the steps of the longest.", "run_times": ["rough r²SCAN relaxations of a search, in our DFT code, 15 runs (169 atoms): 384 to 1,583 s each on 4 vCPUs (AMD EPYC, Intel Xeon).", "rough r²SCAN bands, with their saddles and descents, in our DFT code, 43 runs (169 atoms): 204 to 10,743 s each on 4 vCPUs (AMD EPYC, Intel Xeon).", "r²SCAN saddle search and single point, in our DFT code, 3 runs (169 atoms): 449 to 890 s each on 8 vCPUs (Intel Xeon).", "single points in HSE06, DD-PBE0, HISS, with the search for lower states, in our DFT code, 6 runs (169 atoms): 37 to 78 s each on one H100.", "HSE06 saddle search and single point, in our DFT code, 3 runs (169 atoms): 31 to 37 s each on one H100.", "r²SCAN relaxation and single point, in our DFT code, 3 runs (169 atoms): 215 to 461 s each on 8 vCPUs (Intel Xeon).", "HSE06 relaxation and single point, in our DFT code, 3 runs (169 atoms): 23 to 28 s each on one H100.", "the whole cell's rough r²SCAN force constants, by finite differences, in our DFT code, 5 runs (169 atoms): 193 to 241 s each on one H100."]}